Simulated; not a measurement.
{"formula": "K2MgAu4S4", "space_group": "Ibam", "property": "Bader charges", "method": {"name": "r²SCAN, with Bader's analysis of the density", "program": "our DFT code", "known_error": "In our tests on over 100 crystals, our DFT code's and VASP's mean charges of an element differed by 0.01 e in the median, and by about 0.3 e at most, in perchlorates, where our DFT code's match a calculation with all the electrons."}, "notes": ["A Bader charge is not an oxidation state: in a salt it's usually smaller, and in an alloy it also counts how the atoms share the space.", "Our own script averages the atoms' charges, and gives any maximum of the density on a bond between two like atoms of a non-metal or metalloid to those atoms.", "The values leave out spin–orbit coupling.", "The remaining notes are on the crystal's structure and ground state.", "The gap in r²SCAN is typically 20 to 30% too narrow, by our tests.", "With spin–orbit coupling a gap in r²SCAN is usually too narrow, so it needn't be nearer the real one than the gap without."], "values": {"mean_charges_e": {"K": 0.84, "Mg": 1.68, "Au": 0.01, "S": -0.85}, "mean_basin_volumes_Å3": {"K": 21.7, "Mg": 6.1, "Au": 27.6, "S": 27.7}}, "structure": {"cell": {"a": 6.875, "b": 10.805, "c": 14.57}, "sites": [["K", "8j", 0.1714, 0.1558, 0], ["Mg", "4a", 0, 0, 0.25], ["Au", "8e", 0.25, 0.25, 0.25], ["Au", "8i", 0, 0.5, 0.1393], ["S", "16k", 0.2088, 0.108, 0.367]], "relaxed_in": "r²SCAN", "starting_structure": "a guess, made by putting other elements into another crystal's structure, and relaxing or resizing it with learned potentials"}, "ground_state": {"method": "r²SCAN", "program": "our DFT code", "energy_above_hull_meV_per_atom": 0, "magnetic_order": "none"}, "run_times": {"this_property": ["Our DFT code, r²SCAN single point with Bader charges (22 atoms, 80 k-points): 21 s on 16 vCPUs (Intel Xeon)."]}}